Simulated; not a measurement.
{"material": "perovskite SrTiO₃ with 4 Bi for Sr and 4 Sc for Ti in 8 formula units, with its cations in a quasi-random order, stress-free", "wanted": "its energy against competing phases", "series": ["perovskite SrTiO₃ with 4 M for Sr and 4 Sc for Ti in 8 formula units, with its cations in a quasi-random order, stress-free: M changes", "perovskite SrTiO₃ with n times 1 Bi for Sr and 1 Sc for Ti, with its cations in a quasi-random order, stress-free: the share changes", "perovskite ATiO₃ with 4 Bi for A and 4 Sc for Ti in 8 formula units, with its cations in a quasi-random order, stress-free: A changes"], "method": "Plane-wave PAW DFT in VASP 6.6.1 (a patched build, r10 and r13), at 0 K and without spin, in a neutral periodic cell, Sr₄Bi₄Ti₄Sc₄O₂₄. It has a cutoff of 600 eV, mostly the GW potentials, a correction for Pulay stress, and 8 k-points, moved a quarter of a step off Γ. Its cations' order is the one in that cell whose pair correlations are nearest to a random alloy's. The learned potential PET-MAD searched for distortions from 34 shaken starts, and PBEsol relaxed its lowest minimum. As the cell repeats, its added Bi and Sc atoms form an endless network of sites under 4 Å apart. Each functional relaxed the atoms and the lattice itself, and went on downhill wherever a vibration at Γ was unstable, alone or with a strain, whose stiffness was taken from the learned potential. So only distortions with this cell's period were tried. Each other phase has its own search and relaxations, in a cell and on a k-mesh of its own. HSE06's energies are for the r²SCAN+rVV10 structures, as PBEsol's on a fine k-mesh plus the hybrid's change from it on a coarse one.", "definitions": "A formula unit is that of the undoped host, SrTiO₃, with its share of any added or missing atoms. Energies have no zero-point or thermal part, and no surfaces. A cell's framework is the bonds of the cations on Ti's sites, up to 1.3 times each one's mean length. The cell counts as its phase while it keeps most of the ideal framework's bonds, gains few others, and keeps roughly its shape, so it may be tilted, distorted, or rebuilt around a dopant. Coordinations are Hoppe's effective ones. Other compounds of these elements, which weren't tried, may lie lower.", "known_errors": ["These energies have no check against measurements for such oxides.", "In four cases, finer k-meshes moved these energies by up to 1.5 meV per formula unit (6% of that difference), and HSE06's by up to 4 meV (1% of that one).", "A doped cell is one arrangement, and not an average over them. So the arrangement, and the cell's shape, can decide the sign of a change, and of a trend with the share.", "The learned potential slightly favours polar forms. Of the first 135 cells that were searched again from another seed, two ended lower, by 1 and 4 meV per formula unit. "], "doubts": ["Some of these results are doubtful; see the notes after them."], "a_formula_unit_could_split_into": {"perovskite SrTiO₃": 0.5, "perovskite BiScO₃": 0.5}, "its energy over the compounds into which it could split, in meV per formula unit": {"r²SCAN+rVV10": 95.1, "PBEsol": 90.5, "LDA": 102.9, "HSE06": 87.4, "methods_agree_on_the_sign": "yes"}, "each_phase_in_r²SCAN+rVV10": {"perovskite": {"space_group": "Cc", "a_b_c_A": [4.007, 4.007, 3.969], "volume_per_formula_unit_A3": 63.74, "mean_bond_A_and_coordination": {"Sr": [2.644, 8.2], "Bi": [2.351, 5.2], "Ti": [1.934, 5.2], "Sc": [2.084, 5.8]}, "framework's_bonds": {"ideal": 48, "lost": 0, "new": 0}, "largest_shift_from_an_ideal_site_A": 0.68, "HSE06_gap_eV": 4.28}, "perovskite SrTiO₃": {"space_group": "Cc", "a_b_c_A": [3.899, 3.899, 3.894], "volume_per_formula_unit_A3": 59.2, "mean_bond_A_and_coordination": {"Sr": [2.743, 11.7], "Ti": [1.949, 5.9]}, "framework's_bonds": {"ideal": 24, "lost": 0, "new": 0}, "largest_shift_from_an_ideal_site_A": 0.13, "HSE06_gap_eV": 3.49}, "perovskite BiScO₃": {"space_group": "R3c", "a_b_c_A": [4.076, 4.076, 4.076], "volume_per_formula_unit_A3": 67.71, "mean_bond_A_and_coordination": {"Bi": [2.366, 5.6], "Sc": [2.103, 5.8]}, "framework's_bonds": {"ideal": 24, "lost": 0, "new": 0}, "largest_shift_from_an_ideal_site_A": 0.75, "HSE06_gap_eV": 4.25}}, "notes_on_the_results": {"doubts": ["The perovskite BiScO₃ cell ends in another form in the LDA than in r²SCAN+rVV10 and PBEsol, so their values are for different structures, in which some distances differ by about 0.6 Å or more, even at one volume."]}, "run_times": ["a search with the learned potential PET-MAD, 3 runs (20 to 40 atoms): 102 to 246 s each on 16 vCPUs (AMD EPYC, Intel Xeon).", "PBEsol relaxation in VASP, 2 runs (40 atoms): 389 to 510 s each on 32 vCPUs (AMD EPYC, Intel Xeon).", "PBEsol forces on displaced atoms in VASP, 7 runs (40 atoms): 1,309 to 2,391 s each on 32 vCPUs (AMD EPYC, Intel Xeon).", "r²SCAN+rVV10 relaxation in VASP (40 atoms): 1,104 s on 32 vCPUs (Intel Xeon).", "PBEsol permittivity and Born charges by perturbation theory in VASP, 2 runs (40 atoms): 2,335 to 2,945 s each on 32 vCPUs (AMD EPYC).", "r²SCAN+rVV10 forces on displaced atoms in VASP, 6 runs (40 atoms): 1,002 to 1,610 s each on 32 vCPUs (AMD EPYC, Intel Xeon).", "LDA relaxation in VASP (40 atoms): 1,273 s on 32 vCPUs (AMD EPYC).", "LDA forces on displaced atoms in VASP, 3 runs (40 atoms): 378 to 1,873 s each on 32 vCPUs (AMD EPYC).", "r²SCAN+rVV10 relaxation under constant forces in VASP, 2 runs (40 atoms): 1,663 to 2,005 s each on 32 vCPUs (AMD EPYC).", "r²SCAN+rVV10 levels on a fine mesh in VASP (40 atoms): 762 s on 32 vCPUs (AMD EPYC).", "PBEsol relaxation under constant forces in VASP, 2 runs (40 atoms): 329 to 621 s each on 32 vCPUs (AMD EPYC, Intel Xeon).", "PBEsol levels on a fine mesh in VASP, 2 runs (40 atoms): 537 to 594 s each on 32 vCPUs (AMD EPYC, Intel Xeon).", "LDA permittivity and Born charges by perturbation theory in VASP (40 atoms): 3,041 s on 32 vCPUs (Intel Xeon).", "LDA relaxation under constant forces in VASP, 2 runs (40 atoms): 590 to 689 s each on 32 vCPUs (AMD EPYC, Intel Xeon).", "LDA levels on a fine mesh in VASP (40 atoms): 878 s on 32 vCPUs (AMD EPYC).", "HSE06 single point in VASP, 3 runs (20 to 40 atoms): 371 to 1,214 s each on 32 vCPUs (AMD EPYC).", "dielectric-dependent hybrid single point in VASP (40 atoms): 1,049 s on 32 vCPUs (AMD EPYC).", "PBEsol relaxation in VASP, 7 runs (20 atoms): 125 to 335 s each on 16 vCPUs (AMD EPYC, Intel Xeon).", "PBEsol forces on displaced atoms in VASP, 6 runs (20 atoms): 828 to 1,398 s each on 16 vCPUs (AMD EPYC, Intel Xeon).", "r²SCAN+rVV10 relaxation in VASP, 5 runs (20 atoms): 293 to 1,327 s each on 16 vCPUs (AMD EPYC, Intel Xeon).", "PBEsol permittivity and Born charges by perturbation theory in VASP, 3 runs (20 atoms): 1,178 to 1,308 s each on 16 vCPUs (AMD EPYC).", "r²SCAN+rVV10 forces on displaced atoms in VASP, 5 runs (20 atoms): 593 to 1,034 s each on 16 vCPUs (AMD EPYC, Intel Xeon).", "LDA relaxation in VASP, 5 runs (20 atoms): 139 to 856 s each on 16 vCPUs (AMD EPYC, Intel Xeon).", "LDA forces on displaced atoms in VASP, 5 runs (20 atoms): 135 to 638 s each on 16 vCPUs (AMD EPYC).", "PBEsol levels on a fine mesh in VASP, 2 runs (20 atoms): 176 to 255 s each on 16 vCPUs (AMD EPYC)."]}